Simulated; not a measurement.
{"material": "amorphous Si₅₁Mg₄₂Ti₇ oxynitride with 9% N", "family": "silicate, aluminate and oxynitride glasses", "design": {"Al": 0, "Mg": 42, "Sr": 0, "La": 0, "Y": 0, "Sc": 0, "Ta": 0, "Ti": 7, "nitrogen": 9}, "nominal_atomic_percent": {"Si": 20.3, "Mg": 16.72, "Ti": 2.79, "O": 54.77, "N": 5.42}, "method": "One small cell of this glass, which a learned potential quenched from the melt. r²SCAN in the DFT code relaxed the atoms without spin, in a cell whose volume the potential had set, and HSE06 was run on the result. A gap lies between a cell's highest filled and lowest empty levels at Γ, so tail and defect states count. The formation energy is from the elements' crystals and O₂ and N₂ molecules, with no correction. The quench is many orders of magnitude faster than any real melt's, and the glass has no hydrogen or pores, so a deposited film may be denser or lighter. This composition may crystallise, unmix or lose nitrogen when it is really melted.", "check_against_measurements": "None of these values has been checked against measurements.", "atoms_in_the_cell": {"Mg": 13, "N": 4, "O": 43, "Si": 16, "Ti": 2}, "shows_crystalline_order": false, "formation_energy_ev_per_atom": -2.742, "r2scan_gap_ev": 2.069, "hse06_gap_ev": 3.321, "relaxation": {"converged": true, "steps": 5, "energy_change_ev": -0.112, "largest_force_left_ev_per_angstrom": 0.057}, "structure_from_the_learned_potential": {"cubic_cell_side_angstrom": 9.956, "positions_angstrom": {"Mg": [[1.675, 6.838, 1.324], [1.66, 2.272, 6.494], [6.379, 1.821, 9.793], [3.933, 1.715, 8.225], [0.854, 9.778, 1.741], [4.693, 7.017, 2.828], [4.322, 0.134, 3.514], [7.183, 5.68, 1.992], [6.903, 2.467, 4.331], [7.214, 9.076, 1.625], [6.849, 8.228, 4.985], [8.811, 6.28, 6.648], [7.579, 1.001, 7.062]], "N": [[5.941, 3.855, 5.452], [8.723, 7.533, 8.242], [3.347, 7.894, 0.17], [5.868, 7.543, 8.81]], "O": [[7.35, 2.62, 8.241], [9.639, 1.039, 2.807], [3.402, 3.914, 1.565], [0.431, 7.967, 2.421], [0.966, 5.253, 0.552], [7.084, 6.448, 5.844], [8.32, 3.157, 3.101], [0.98, 8.423, 7.249], [3.593, 2.619, 6.437], [9.14, 0.34, 7.916], [2.939, 6.207, 2.776], [0.426, 2.49, 4.97], [4.829, 8.429, 4.481], [7.802, 3.527, 0.702], [1.233, 4.289, 3.131], [3.882, 5.42, 9.218], [5.025, 1.71, 4.3], [9.727, 7.563, 5.022], [0.777, 9.092, 9.657], [2.226, 3.333, 9.239], [2.271, 0.734, 7.586], [7.759, 7.301, 0.82], [5.205, 9.305, 1.798], [7.894, 8.368, 3.351], [6.629, 9.206, 6.599], [5.583, 0.429, 8.522], [3.347, 0.46, 9.846], [9.738, 4.899, 5.706], [9.648, 3.837, 8.661], [0.731, 0.005, 5.015], [8.132, 1.12, 5.095], [6.011, 5.877, 3.616], [3.501, 3.906, 4.178], [2.414, 7.882, 5.254], [4.776, 2.909, 9.537], [0.197, 2.581, 0.929], [7.432, 5.327, 8.84], [7.649, 1.073, 1.236], [4.494, 6.226, 5.793], [4.079, 8.555, 7.145], [2.763, 9.687, 2.319], [8.879, 5.85, 3.172], [5.397, 6.272, 1.16]], "Si": [[9.627, 1.15, 4.455], [5.927, 5.505, 5.207], [2.799, 4.601, 2.918], [3.63, 3.953, 9.914], [8.047, 3.827, 9.023], [9.665, 8.882, 8.355], [3.737, 9.334, 1.049], [9.228, 7.424, 3.393], [4.637, 6.767, 9.792], [8.696, 2.283, 1.704], [4.488, 3.042, 5.152], [0.98, 8.489, 5.605], [7.489, 6.962, 9.203], [0.771, 3.804, 9.901], [5.629, 8.917, 7.814], [3.954, 7.727, 5.69]], "Ti": [[9.693, 4.246, 4.115], [2.41, 9.259, 8.61]]}}, "structure_relaxed_by_dft": {"cubic_cell_side_angstrom": 9.956, "positions_angstrom": {"Mg": [[1.686, 6.816, 1.34], [1.649, 2.26, 6.483], [6.377, 1.834, 9.785], [3.946, 1.711, 8.227], [0.862, 9.802, 1.737], [4.703, 7.008, 2.826], [4.309, 0.142, 3.511], [7.175, 5.676, 1.986], [6.899, 2.454, 4.332], [7.22, 9.067, 1.615], [6.878, 8.212, 5.008], [8.817, 6.254, 6.66], [7.59, 1.011, 7.059]], "N": [[5.946, 3.849, 5.47], [8.711, 7.544, 8.226], [3.342, 7.866, 0.202], [5.869, 7.545, 8.824]], "O": [[7.344, 2.631, 8.234], [9.628, 1.023, 2.802], [3.411, 3.917, 1.585], [0.423, 7.981, 2.397], [0.947, 5.254, 0.571], [7.099, 6.437, 5.857], [8.306, 3.142, 3.11], [0.985, 8.418, 7.233], [3.584, 2.584, 6.43], [9.14, 0.348, 7.899], [2.953, 6.211, 2.787], [0.404, 2.483, 4.979], [4.839, 8.437, 4.478], [7.788, 3.536, 0.699], [1.246, 4.308, 3.145], [3.888, 5.399, 9.235], [5.026, 1.711, 4.308], [9.727, 7.562, 5.015], [0.78, 9.103, 9.613], [2.216, 3.326, 9.262], [2.24, 0.74, 7.627], [7.775, 7.296, 0.812], [5.207, 9.316, 1.785], [7.894, 8.373, 3.353], [6.624, 9.216, 6.605], [5.583, 0.426, 8.537], [3.327, 0.426, 9.823], [9.766, 4.903, 5.685], [9.637, 3.853, 8.672], [0.726, 0.006, 5.011], [8.125, 1.094, 5.08], [6.02, 5.878, 3.631], [3.522, 3.92, 4.197], [2.426, 7.908, 5.221], [4.762, 2.894, 9.557], [0.183, 2.591, 0.937], [7.437, 5.333, 8.834], [7.647, 1.069, 1.216], [4.501, 6.24, 5.792], [4.071, 8.58, 7.147], [2.77, 9.706, 2.29], [8.871, 5.862, 3.175], [5.403, 6.264, 1.168]], "Si": [[9.618, 1.148, 4.443], [5.939, 5.502, 5.22], [2.82, 4.612, 2.934], [3.621, 3.947, 9.933], [8.037, 3.836, 9.026], [9.656, 8.883, 8.314], [3.743, 9.308, 1.035], [9.228, 7.431, 3.379], [4.632, 6.752, 9.801], [8.682, 2.292, 1.697], [4.494, 3.045, 5.166], [0.979, 8.486, 5.592], [7.495, 6.961, 9.2], [0.764, 3.818, 9.912], [5.633, 8.916, 7.827], [3.964, 7.743, 5.686]], "Ti": [[9.704, 4.267, 4.097], [2.404, 9.254, 8.598]]}}, "run_times": ["a learned potential's quench at 7 K/ps in LAMMPS, 4 melts to a run, 4 runs (399 to 402 atoms): 4,935 to 5,025 s each on 4 vCPUs (AMD EPYC).", "a learned potential's quench of 6 small cells in LAMMPS (78 atoms): 260 s on 4 vCPUs (AMD EPYC).", "r²SCAN relaxation, 6 runs (78 to 80 atoms): 37 to 82 s each on 16 vCPUs (AMD EPYC, Intel Xeon).", "r²SCAN single point, 6 runs (78 to 80 atoms): 6 to 18 s each on 16 vCPUs (AMD EPYC, Intel Xeon).", "HSE06 single point, 6 runs (78 to 80 atoms): 12 to 21 s each on 16 vCPUs (AMD EPYC)."]}